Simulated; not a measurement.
{"formula": "ZrNi15In4", "space_group": "P4/mmm", "property": "magnetic ground state among collinear orders", "method": {"name": "r²SCAN", "program": "dft", "known_error": "On metals of V to Ni other than oxides and halides in our tests, it told rightly whether a magnet has a net moment or is an antiferromagnet in 82 of 96, made strong magnets' net moments 14% too large on average, and gave moments to 13 of 22 that have no magnetic order. Its competing phases and elements may have used any of our builds. Put on one zero, their energies agreed within 0.13 meV per atom in nine of ten, but about one magnetic run in fifty ended in another state."}, "notes": ["The moments are spins alone, and a site's is that within a sphere whose radius is about 0.4 of its atom's shortest bond.", "A label such as Ni1 counts that element's sites, in the structure's order.", "Moments that are too large can reverse the polarisation's sign, as they do in iron.", "In our tests r²SCAN made most magnetic metals' net moments too large, a few by over half. A weak moment can be several times too large, and even a large one may not be real."], "caution": "Some of these results are doubtful; see the notes after them.", "structure": {"cell": {"a": 3.706, "c": 18.45}, "sites": [["Zr", "1a", 0, 0, 0], ["Ni", "1c", 0.5, 0.5, 0], ["Ni", "2e", 0, 0.5, 0.5], ["Ni", "2h", 0.5, 0.5, 0.2004], ["Ni", "2h", 0.5, 0.5, 0.3996], ["Ni", "4i", 0, 0.5, 0.1002], ["Ni", "4i", 0, 0.5, 0.3], ["In", "2g", 0, 0, 0.2004], ["In", "2g", 0, 0, 0.4]], "relaxed_in": "r²SCAN", "starting_structure": "a guess, made by putting other elements into a known structure and scaling its cell"}, "values": {"magnetic_order": "ferromagnetic", "kind_of_order_is_decided_in_this_method": false, "net_moment_μB_per_formula_unit": 3.36, "magnetisation_T": 0.15, "site_moments_μB": {"Zr": -0.04, "Ni1": 0.04, "Ni2": 0.37, "Ni3": 0.29, "Ni4": 0.38, "Ni5": 0.14, "Ni6": 0.35}, "spin_polarisation_at_fermi_level_percent": -69, "list_of_orders": [{"order": "parallel spins", "energy_meV_per_magnetic_atom": 0}, {"order": "spins opposed in none of the Ni3–Ni4 pairs at 3.68 Å, none of the Ni4–Ni4 pairs at 3.71 Å and all of the Ni3–Ni3 pairs at 7.40 Å", "energy_meV_per_magnetic_atom": 0.4}, {"order": "spins opposed in none of the Ni3–Ni4 pairs at 3.68 Å, 1/5 of the Ni4–Ni4 pairs at 3.71 Å and all of the Ni3–Ni3 pairs at 7.40 Å (0.4 μB on only 4/7 of the Ni)", "energy_meV_per_magnetic_atom": 5.3}]}, "ground_state": {"method": "r²SCAN", "program": "dft", "energy_above_hull_meV_per_atom": 60}, "notes_on_the_results": {"notes": ["By their coarse meshes of k-points, the list's energies can be several meV off.", "The polarisation is averaged over about 0.1 eV, and is negative since it favours the minority spin.", "The magnetic order is undecided, since the lowest states are too close to rank with confidence. One of them has opposed spins and no net moment, and the values are for another. DFT often gives a metal weak moments that the real one lacks, so this one's may not be real.", "This is the lowest state found from 16 collinear starts. The list's distances and energies, per magnetic atom, are from rougher runs with fewer k-points, on the structure relaxed from parallel spins. With the full k-points, and relaxed only where that promised a gain, the best other state lies 0.8 meV per magnetic atom higher. The list leaves out further states, from +23 up. The atoms that count as magnetic here are 2/3 of the Ni."]}}